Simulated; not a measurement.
{"material": "Cmcm AgCuS(010) on I-42d AgInS₂(110)", "family": "junctions of semiconductors and insulators", "design": {"substrate": "AgInS2", "film": "AgCuS", "fit": 1}, "method": "One abrupt interface between two stoichiometric slabs in vacuum, at 0 K, with the film strained to the substrate. Indices are on the axes of each space group's standard setting. Each crystal was relaxed beforehand in r²SCAN+rVV10 in VASP. The learned potential PET-MAD ranked its faces and endings, and with D3 chose the arrangement, and but for magnetic metals and some other magnets set the film's thinning and inner displacements and each slab's far face, which DFT holds as they are. r²SCAN+rVV10 in our DFT code (PAW, 480 eV, dipole correction) relaxed up to 6 Å on each side of the interface, and the same atoms of each slab alone, for up to three pairs of endings. The values are those of the pair with the highest work of separation less the cost of its two cuts, which is the potential's less what the bare slabs gain in DFT. Band edges are those of the unstrained bulk crystals in HSE06, plus any spin–orbit shift from r²SCAN in VASP, lined up by the atoms' potentials in each slab's middle, and followed to the interface along any field there.", "check_against_measurements": {"summary": "The valence offsets were compared with published measurements on 103 pairs, whatever face was measured, and the conduction offsets on 40, many of them derived from measured gaps. They were 0.91 and 0.93 eV off (root mean square). Half of the valence offsets were within 0.38 eV, but 19 missed by over 1 eV, and the worst by 3.9 eV. Sorted afterwards, those with a face that is said to be made neutral by a partly filled plane, or with a warning of a field, did no better than predicting no change, and those with a gap of over 6 eV were about 1.2 eV off. The work and the dipole are unchecked. About a fifth of the library was added after this comparison: most of its magnets, ordered alloys and semimetals, every crystal of over 24 atoms, and those with Pr, Nd or a noble gas.", "properties": {"valence offset": {"bar": "missed, with a mean error in a change of 0.92 eV, against a bar of 0.35 and 1.76 for predicting no change", "least_change_taken_as_resolved": "0.95 eV"}, "conduction offset": {"bar": "missed, with a mean error in a change of 0.70 eV, against a bar of 0.35 and 1.42 for predicting no change", "least_change_taken_as_resolved": "0.95 eV"}}}, "known_limit": "Our DFT code often warns that a k-mesh, which is shifted off Γ, lacks the crystal's symmetry. For 107 bulk crystals with that warning, the HSE06 gaps were within 0.1 eV of VASP's. Its effect on the slabs is untested.", "warnings": ["Nothing tests how far the two crystals would react in time, or whether this interface could be grown. Other faces, endings or oxygen contents can give very different values."], "caution": "Some of these results are doubtful; see the notes after them.", "substrate": {"formula": "AgInS2", "space_group": "I-42d", "lattice_lengths_A": [5.877, 5.877, 11.228], "face": "(110)", "cells_in_the_ending": 1, "outer_planes_before_relaxing": "AgInS₂, AgInS₂ at 2.1 Å", "on_the_relaxed_bare_face": "each element's outermost atom lies at a depth of 0.0 Å for S, 1.0 Å for In and 1.0 Å for Ag", "hse06_gap_eV": 1.45, "r2scan_rvv10_gap_without_spin_orbit_coupling_eV": 0.78, "spin_orbit_coupling_included": true, "bare_ionisation_energy_eV": 6.35, "bare_electron_affinity_eV": 4.9}, "film": {"formula": "AgCuS", "space_group": "Cmcm", "lattice_lengths_A": [3.934, 6.718, 8.112], "face": "(010)", "cells_in_the_ending": 1, "outer_planes_before_relaxing": "S, Ag₂Cu at 1.3 Å, Cu at 1.6 Å, S at 2.7 Å", "on_the_relaxed_bare_face": "each element's outermost atom lies at a depth of 0.0 Å for S, 1.2 Å for Cu and 1.2 Å for Ag", "note": "The lattice lengths are the unstrained crystal's, and the bare levels the strained film's.", "hse06_gap_eV": 1.13, "r2scan_rvv10_gap_without_spin_orbit_coupling_eV": 0.47, "spin_orbit_coupling_included": true, "bare_ionisation_energy_eV": 5.88, "bare_electron_affinity_eV": 4.75}, "fit": "3 cells of AgCuS(010) on 2 of AgInS₂(110), with [001] along [1-10], in 93.3 Å² and 214 atoms; the film is strained by +2.5% and −4.9% in the plane and +2.5% along its normal", "values": {"valence_offset_eV": 0.75, "conduction_offset_eV": 0.42, "work_of_separation_J_per_m2": 0.65, "shortest_distance_across_A": 2.25, "interface_dipole_eV": 0.27, "alignment": "staggered (type II), with the lower conduction edge in AgInS₂ and the higher valence edge in AgCuS"}, "standard_errors": {"valence_offset_eV": 0.2, "conduction_offset_eV": 0.2, "interface_dipole_eV": 0.2}, "definitions": {"valence_offset_eV": "The film's valence edge less the substrate's.", "conduction_offset_eV": "The film's conduction edge less the substrate's.", "work_of_separation_J_per_m2": "The energy to part the interface into two relaxed slabs, with the film still strained.", "shortest_distance_across_A": "The shortest distance between an atom of the substrate and one of the film.", "interface_dipole_eV": "How far joining raises the film's levels against the substrate's, from where a common vacuum level puts them.", "standard_errors": "Rough allowances for tied endings, a field in a slab, charge in r²SCAN's bands or a semimetal's gap on the k-mesh. They aren't statistical, and leave out the method's own error."}, "search": ["the learned potential PET-MAD, with D3's dispersion, relaxed 32 placings, and has a work of separation of 0.62 J/m² for this one", "AgInS₂ ends, before relaxing and in one cell of its face, in AgInS₂, AgInS₂ at 2.1 Å", "AgCuS ends, before relaxing and in one cell of its face, in S, Ag₂Cu at 1.3 Å, Cu at 1.6 Å, S at 2.7 Å"], "other_endings": [], "bonding": "shortest distance across 2.25 Å (Cu–S, the film's atom first); contacts within 1.17 times their covalent radii and 0.7 Å of both atoms' shortest: Cu–S 2.1 per nm² at 2.25–2.40 Å, S–In 2.1 per nm² at 2.48–2.49 Å, Ag–S 3.2 per nm² at 2.48–2.88 Å, Ag–Ag 2.1 per nm² at 2.84–3.14 Å, Cu–In 1.1 per nm² at 2.95 Å", "structure": {"cell_A": [[4.945, 6.68, 0.0], [-9.025, 6.68, 0.0], [0.0, 0.0, 60.48]], "symbols": "S Ag In S S Ag In S S Ag In S S Ag In S S Ag In S S Ag In S S Ag In S S Ag In S S Ag In S S Ag In S S Ag In S S Ag In S S Ag In S S Ag In S S Ag In S S Ag In S S Ag In S S Ag In S S Ag In S S Ag In S S Ag In S S Ag In S S Cu Ag Ag Cu S S Cu Ag Ag Cu S S Cu Ag Ag Cu S S Cu Ag Ag Cu S S Cu Ag Ag Cu S S Cu Ag Ag Cu S S Cu Ag Ag Cu S S Cu Ag Ag Cu S S Cu Ag Ag Cu S S Cu Ag Ag Cu S S Cu Ag Ag Cu S S Cu Ag Ag Cu S S Cu Ag Ag Cu S S Cu Ag Ag Cu S S Cu Ag Ag Cu S S Cu Ag Ag Cu S S Cu Ag Ag Cu S S Cu Ag Ag Cu S S Cu Ag Ag Cu S S Cu Ag Ag Cu S S Cu Ag Ag Cu S", "substrate_atoms": 88, "positions_from_the_learned_potential_A": [[-6.69, 7.44, 7.33], [-6.33, 9.62, 8.38], [-1.61, 6.46, 8.34], [-4.12, 10.8, 7.84], [-3.26, 7.44, 9.86], [-5.82, 6.83, 9.6], [-3.05, 9.9, 9.86], [1.25, 4.23, 9.97], [-4.2, 10.78, 11.89], [-2.02, 6.64, 11.96], [2.47, 3.36, 11.94], [-6.62, 7.55, 11.95], [1.37, 4.21, 13.97], [-3.06, 10.02, 14.02], [-5.53, 6.68, 14.02], [-3.19, 7.48, 14.06], [-6.69, 7.48, 16.05], [2.47, 3.34, 16.09], [-2.04, 6.68, 16.09], [-4.16, 10.89, 16.14], [-3.14, 7.55, 18.13], [-5.53, 6.68, 18.17], [-3.06, 10.02, 18.17], [1.32, 4.14, 18.21], [-4.21, 10.82, 20.21], [-2.04, 6.68, 20.25], [2.47, 3.34, 20.25], [-6.64, 7.55, 20.29], [1.37, 4.21, 22.28], [-3.06, 10.02, 22.33], [-5.53, 6.68, 22.33], [-3.19, 7.48, 22.37], [-6.73, 7.49, 24.39], [2.29, 3.37, 24.56], [-1.98, 6.58, 24.34], [-4.33, 10.98, 24.31], [-3.52, 7.63, 25.95], [-5.87, 6.6, 26.71], [-2.86, 10.0, 26.01], [1.41, 4.08, 26.87], [-3.71, 10.51, 28.24], [-3.6, 12.99, 28.09], [-6.08, 9.84, 28.6], [-6.45, 7.43, 29.03], [0.29, 7.44, 7.33], [0.65, 9.62, 8.38], [-8.59, 6.46, 8.34], [-2.08, 4.12, 7.84], [3.72, 7.44, 9.86], [1.16, 6.83, 9.6], [-1.01, 3.22, 9.86], [-0.79, 10.91, 9.97], [-2.16, 4.1, 11.89], [-4.05, 13.32, 11.96], [-4.51, 3.36, 11.94], [0.36, 7.55, 11.95], [-5.62, 4.21, 13.97], [-1.02, 3.34, 14.02], [1.45, 6.68, 14.02], [3.79, 7.48, 14.06], [0.3, 7.48, 16.05], [-4.51, 3.34, 16.09], [4.94, 6.68, 16.09], [-2.12, 4.21, 16.14], [-1.1, 0.87, 18.13], [1.45, 6.68, 18.17], [-1.02, 3.34, 18.17], [-0.72, 10.82, 18.21], [-2.17, 4.14, 20.21], [-0.0, 0.0, 20.25], [0.43, 10.02, 20.25], [0.35, 7.55, 20.29], [-5.62, 4.21, 22.28], [-1.02, 3.34, 22.33], [1.45, 6.68, 22.33], [3.79, 7.48, 22.37], [0.36, 7.38, 24.44], [-4.17, 3.18, 24.09], [-0.05, 0.07, 24.43], [-1.89, 4.13, 24.59], [-1.1, 0.85, 26.57], [1.46, 6.67, 26.71], [-0.97, 3.33, 26.78], [-5.49, 4.13, 26.16], [-2.42, 4.18, 28.6], [-2.7, 6.48, 27.92], [0.27, 9.81, 28.26], [-0.35, 7.4, 28.37], [-0.66, 4.1, 53.15], [-2.16, 5.21, 51.96], [-1.86, 2.47, 51.79], [0.55, 5.73, 51.79], [0.3, 8.53, 51.48], [-1.19, 9.67, 50.53], [-2.16, 5.21, 49.67], [-3.67, 6.32, 48.47], [-3.38, 3.56, 48.29], [-0.94, 6.86, 48.3], [-1.2, 9.66, 48.27], [0.31, 8.55, 47.03], [-3.67, 6.32, 46.25], [-2.16, 5.21, 45.04], [-1.89, 2.43, 44.91], [0.58, 5.77, 44.92], [0.31, 8.55, 44.79], [1.81, 7.44, 43.58], [-2.16, 5.21, 42.8], [-0.66, 4.1, 41.6], [-3.4, 3.54, 41.46], [-0.93, 6.88, 41.47], [1.81, 7.44, 41.34], [0.31, 8.55, 40.14], [-0.66, 4.09, 39.36], [-2.16, 5.21, 38.15], [-1.89, 2.43, 38.02], [0.58, 5.77, 38.03], [0.31, 8.55, 37.9], [1.81, 7.44, 36.7], [-2.16, 5.21, 35.92], [-0.45, 4.41, 34.62], [-3.06, 3.5, 34.35], [-0.97, 7.09, 34.83], [1.83, 7.32, 34.5], [0.43, 8.49, 33.29], [0.08, 4.81, 32.37], [-1.91, 5.69, 32.52], [-1.56, 3.24, 31.4], [0.54, 6.29, 30.43], [0.82, 8.94, 31.11], [2.67, 7.99, 30.09], [-3.66, 6.33, 53.15], [-5.17, 7.44, 51.96], [-4.87, 4.7, 51.79], [-2.46, 7.96, 51.79], [-2.71, 10.76, 51.48], [-4.2, 11.9, 50.53], [-5.17, 7.43, 49.67], [-6.67, 8.55, 48.47], [-6.39, 5.79, 48.29], [-3.95, 9.09, 48.3], [-4.21, 11.89, 48.27], [-2.7, 10.78, 47.03], [-6.67, 8.55, 46.25], [-5.17, 7.44, 45.04], [-4.9, 4.65, 44.91], [-2.43, 8.0, 44.92], [-2.7, 10.78, 44.79], [-1.2, 9.66, 43.58], [-5.17, 7.43, 42.8], [-3.67, 6.32, 41.6], [-6.41, 5.77, 41.46], [-3.94, 9.11, 41.47], [-1.2, 9.66, 41.34], [-2.7, 10.78, 40.14], [-3.67, 6.32, 39.36], [-5.17, 7.44, 38.15], [-4.9, 4.65, 38.02], [-2.43, 8.0, 38.03], [-2.7, 10.78, 37.9], [-1.2, 9.66, 36.7], [-5.17, 7.43, 35.92], [-3.6, 6.34, 34.51], [-6.29, 5.69, 34.46], [-3.55, 9.08, 35.09], [-1.0, 9.76, 34.41], [-2.68, 10.62, 33.2], [-3.54, 7.12, 32.27], [-5.39, 7.14, 30.99], [-4.52, 4.77, 32.23], [-1.85, 7.9, 30.6], [-3.21, 10.55, 30.66], [-0.9, 10.4, 30.39], [-6.67, 8.55, 53.15], [0.85, 2.98, 51.96], [-7.88, 6.92, 51.79], [-5.47, 10.19, 51.79], [3.3, 6.31, 51.48], [1.82, 7.45, 50.53], [0.85, 2.98, 49.67], [-0.66, 4.09, 48.47], [-0.38, 1.33, 48.29], [2.06, 4.64, 48.3], [1.81, 7.43, 48.27], [3.32, 6.32, 47.03], [-0.66, 4.09, 46.25], [0.85, 2.98, 45.04], [-7.91, 6.88, 44.91], [-5.44, 10.22, 44.92], [3.32, 6.32, 44.79], [-4.2, 11.89, 43.58], [0.85, 2.98, 42.8], [-6.67, 8.55, 41.6], [-0.39, 1.31, 41.46], [2.08, 4.66, 41.47], [-4.2, 11.89, 41.34], [3.32, 6.32, 40.14], [-6.67, 8.55, 39.36], [0.85, 2.98, 38.15], [-7.91, 6.88, 38.02], [-5.44, 10.22, 38.03], [3.32, 6.32, 37.9], [-4.2, 11.89, 36.7], [0.85, 2.98, 35.92], [-6.88, 8.31, 34.68], [-0.6, 1.6, 34.5], [2.29, 4.52, 34.66], [-4.08, 11.74, 34.46], [3.44, 6.31, 33.4], [-7.12, 7.54, 32.53], [1.03, 2.85, 32.51], [0.27, 1.16, 30.5], [-5.2, 9.39, 32.9], [3.15, 6.19, 31.17], [-5.52, 10.76, 30.85]], "relaxed_positions_A": [[-6.69, 7.44, 7.33], [-6.33, 9.62, 8.38], [-1.61, 6.46, 8.34], [-4.12, 10.8, 7.84], [-3.26, 7.44, 9.86], [-5.82, 6.83, 9.6], [-3.05, 9.9, 9.86], [1.25, 4.23, 9.97], [-4.2, 10.78, 11.89], [-2.02, 6.64, 11.96], [2.47, 3.36, 11.94], [-6.62, 7.55, 11.95], [1.37, 4.21, 13.97], [-3.06, 10.02, 14.02], [-5.53, 6.68, 14.02], [-3.19, 7.48, 14.06], [-6.69, 7.48, 16.05], [2.47, 3.34, 16.09], [-2.04, 6.68, 16.09], [-4.16, 10.89, 16.14], [-3.14, 7.55, 18.13], [-5.53, 6.68, 18.17], [-3.06, 10.02, 18.17], [1.32, 4.14, 18.21], [-4.21, 10.82, 20.21], [-2.04, 6.68, 20.25], [2.47, 3.34, 20.25], [-6.64, 7.55, 20.29], [1.37, 4.21, 22.28], [-3.06, 10.02, 22.33], [-5.53, 6.68, 22.33], [-3.19, 7.48, 22.37], [-6.72, 7.47, 24.39], [2.38, 3.35, 24.49], [-2.0, 6.62, 24.37], [-4.26, 10.95, 24.38], [-3.53, 7.67, 26.0], [-5.86, 6.59, 26.69], [-2.87, 10.03, 26.21], [1.43, 4.01, 26.8], [-3.79, 10.58, 28.44], [-3.67, 13.08, 28.15], [-6.16, 9.77, 28.6], [-6.44, 7.35, 29.01], [0.29, 7.44, 7.33], [0.65, 9.62, 8.38], [-8.59, 6.46, 8.34], [-2.08, 4.12, 7.84], [3.72, 7.44, 9.86], [1.16, 6.83, 9.6], [-1.01, 3.22, 9.86], [-0.79, 10.91, 9.97], [-2.16, 4.1, 11.89], [-4.05, 13.32, 11.96], [-4.51, 3.36, 11.94], [0.36, 7.55, 11.95], [-5.62, 4.21, 13.97], [-1.02, 3.34, 14.02], [1.45, 6.68, 14.02], [3.79, 7.48, 14.06], [0.3, 7.48, 16.05], [-4.51, 3.34, 16.09], [4.94, 6.68, 16.09], [-2.12, 4.21, 16.14], [-1.1, 0.87, 18.13], [1.45, 6.68, 18.17], [-1.02, 3.34, 18.17], [-0.72, 10.82, 18.21], [-2.17, 4.14, 20.21], [0.0, 0.0, 20.25], [0.43, 10.02, 20.25], [0.35, 7.55, 20.29], [-5.62, 4.21, 22.28], [-1.02, 3.34, 22.33], [1.45, 6.68, 22.33], [3.79, 7.48, 22.37], [0.36, 7.41, 24.43], [-4.2, 3.22, 24.15], [-0.04, 0.05, 24.43], [-1.91, 4.16, 24.56], [-1.13, 0.84, 26.53], [1.45, 6.58, 26.67], [-0.96, 3.33, 26.73], [-5.49, 4.11, 26.22], [-2.33, 4.2, 28.59], [-2.62, 6.5, 27.91], [0.38, 9.8, 28.3], [-0.28, 7.39, 28.37], [-0.67, 4.15, 53.12], [-2.17, 5.26, 51.92], [-1.88, 2.52, 51.76], [0.53, 5.78, 51.76], [0.28, 8.59, 51.45], [-1.2, 9.72, 50.5], [-2.17, 5.26, 49.64], [-3.68, 6.37, 48.44], [-3.39, 3.61, 48.26], [-0.96, 6.91, 48.27], [-1.21, 9.71, 48.23], [0.3, 8.6, 46.99], [-3.68, 6.37, 46.21], [-2.17, 5.26, 45.01], [-1.91, 2.48, 44.88], [0.56, 5.82, 44.89], [0.3, 8.6, 44.76], [1.8, 7.49, 43.55], [-2.17, 5.26, 42.77], [-0.67, 4.15, 41.57], [-3.41, 3.59, 41.43], [-0.94, 6.94, 41.44], [1.8, 7.49, 41.31], [0.3, 8.6, 40.11], [-0.67, 4.15, 39.33], [-2.17, 5.26, 38.12], [-1.91, 2.48, 37.99], [0.56, 5.82, 38.0], [0.3, 8.6, 37.87], [1.8, 7.49, 36.66], [-2.17, 5.26, 35.88], [-0.48, 4.44, 34.65], [-3.05, 3.49, 34.38], [-0.97, 7.11, 34.76], [1.9, 7.38, 34.47], [0.43, 8.52, 33.27], [0.04, 4.78, 32.45], [-1.89, 5.74, 32.29], [-1.52, 3.14, 31.52], [0.42, 6.29, 30.48], [0.84, 8.94, 31.09], [2.7, 7.99, 30.08], [-3.67, 6.38, 53.12], [-5.18, 7.49, 51.92], [-4.88, 4.75, 51.76], [-2.47, 8.01, 51.76], [-2.72, 10.81, 51.45], [-4.21, 11.95, 50.5], [-5.18, 7.49, 49.64], [-6.69, 8.6, 48.44], [-6.4, 5.84, 48.26], [-3.96, 9.14, 48.27], [-4.22, 11.94, 48.23], [-2.71, 10.83, 46.99], [-6.68, 8.6, 46.21], [-5.18, 7.49, 45.01], [-4.91, 4.71, 44.88], [-2.44, 8.05, 44.89], [-2.71, 10.83, 44.76], [-1.21, 9.72, 43.55], [-5.18, 7.49, 42.77], [-3.68, 6.38, 41.57], [-6.42, 5.82, 41.43], [-3.95, 9.16, 41.44], [-1.21, 9.72, 41.31], [-2.71, 10.83, 40.11], [-3.68, 6.37, 39.33], [-5.18, 7.49, 38.12], [-4.91, 4.71, 37.99], [-2.44, 8.05, 38.0], [-2.71, 10.83, 37.87], [-1.21, 9.72, 36.66], [-5.18, 7.49, 35.88], [-3.62, 6.39, 34.5], [-6.33, 5.74, 34.46], [-3.47, 9.14, 35.27], [-1.0, 9.8, 34.35], [-2.69, 10.67, 33.13], [-3.56, 7.08, 32.24], [-5.41, 7.06, 30.99], [-4.59, 4.73, 32.32], [-1.9, 8.0, 30.57], [-3.35, 10.49, 30.79], [-0.87, 10.4, 30.38], [-6.68, 8.61, 53.12], [0.83, 3.04, 51.92], [-7.89, 6.98, 51.76], [-5.48, 10.24, 51.76], [3.29, 6.36, 51.45], [1.81, 7.5, 50.5], [0.84, 3.03, 49.64], [-0.67, 4.14, 48.44], [-0.39, 1.39, 48.26], [2.05, 4.69, 48.27], [1.8, 7.49, 48.23], [3.31, 6.38, 46.99], [-0.67, 4.15, 46.21], [0.84, 3.04, 45.01], [-7.92, 6.93, 44.88], [-5.45, 10.28, 44.89], [3.31, 6.38, 44.76], [-4.22, 11.94, 43.55], [0.84, 3.03, 42.77], [-6.69, 8.6, 41.57], [-0.4, 1.37, 41.43], [2.07, 4.71, 41.44], [-4.21, 11.94, 41.31], [3.31, 6.38, 40.11], [-6.68, 8.6, 39.33], [0.84, 3.04, 38.12], [-7.92, 6.93, 37.99], [-5.45, 10.28, 38.0], [3.31, 6.38, 37.87], [-4.22, 11.94, 36.66], [0.84, 3.03, 35.88], [-6.85, 8.42, 34.64], [-0.53, 1.69, 34.27], [2.29, 4.58, 34.66], [-4.09, 11.76, 34.43], [3.44, 6.32, 33.34], [-7.09, 7.59, 32.54], [1.37, 3.01, 32.2], [0.24, 1.06, 30.65], [-5.0, 9.4, 32.98], [3.04, 6.13, 31.1], [-5.88, 10.66, 30.9]], "largest_force_eV_per_A": 0.033}, "notes_on_the_results": {"warnings": ["In r²SCAN's narrower gaps the two crystals' bands overlap, so charge that passes between them may make the offsets too small.", "The joined cell has rearranged, moving an atom of S in AgCuS by 2.4 Å, and another search could end elsewhere.", "Alone, the slab of AgCuS has rearranged, moving an atom of Cu by 2.4 Å. Its bare levels are that slab's, and the work is measured against it."]}, "run_times": ["structure search with the learned potential PET-MAD and D3 (214 atoms): 787 s on 16 vCPUs (AMD EPYC).", "r²SCAN+rVV10 potentials and edges of a bulk crystal in our DFT code, 2 runs (6 to 8 atoms): 7 to 9 s each on 16 vCPUs (AMD EPYC).", "HSE06 band edges of a bulk crystal in our DFT code, 2 runs (6 to 8 atoms): 13 to 20 s each on 16 vCPUs (AMD EPYC).", "r²SCAN+rVV10 relaxation of a slab in our DFT code, 3 runs (88 to 214 atoms): 171 to 1,231 s each on 16 vCPUs (Intel Xeon).", "r²SCAN+rVV10 single point of a slab in our DFT code (214 atoms): 296 s on 60 vCPUs (Intel Xeon).", "r²SCAN+rVV10 single point of a slab in our DFT code, 2 runs (88 to 126 atoms): 55 to 293 s each on 16 vCPUs (AMD EPYC, Intel Xeon)."]}